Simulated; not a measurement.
{"formula": "Sr6GeO8", "space_group": "Fm-3m", "property": "infrared spectrum", "method": {"name": "r²SCAN, from the harmonic vibrations at Γ and the Born charges", "program": "dft", "known_error": "In our tests of r²SCAN on 200 measured infrared and Raman lines of 41 crystals, half of the frequencies were within 1.6% and nine in ten within 7%, soft ones worst, but no intensity was compared with a measurement."}, "notes": ["By symmetry, the optical modes are A1g + Eg + 2T2g, seen in Raman spectra alone; 6T1u, seen in infrared spectra alone; and A2u + Eu + T1g + 3T2u, seen in neither.", "Only a few kinds of bond are examined in naming a mode's motion, so it may also stretch others.", "The lines are at their harmonic, transverse frequencies. Stability away from Γ wasn't calculated. Intensities are areas, averaged over directions and for a mole of the formula as it's written. A relative one has the largest as 100, and is null where symmetry forbids the line. Only the main shares of the kinetic energy are given.", "The remaining notes are on the crystal's structure and ground state.", "The gap in r²SCAN is typically 20 to 30% too narrow, by our tests."], "structure": {"cell": {"a": 10.017}, "sites": [["Sr", "24d", 0, 0.25, 0.25], ["Ge", "4a", 0, 0, 0], ["O", "8c", 0.25, 0.25, 0.25], ["O", "24e", 0.1994, 0, 0]], "relaxed_in": "r²SCAN", "starting_structure": "a guess, made by putting other elements into a structure that a learned potential had relaxed, and scaling its cell"}, "values": {"infrared_active_lines": 6, "strongest_line_cm-1": 294, "its_intensity_km_per_mol": 4343, "total_intensity_km_per_mol": 9513, "highest_polar_longitudinal_frequency_cm-1": 516, "lines": [{"frequency_cm-1": 73, "symmetry": "T2u", "relative_intensity": null, "raman_active": false, "kinetic_energy": "Sr 100%"}, {"frequency_cm-1": 111, "symmetry": "T2u", "relative_intensity": null, "raman_active": false, "kinetic_energy": "Sr 97%"}, {"frequency_cm-1": 136, "symmetry": "Eu", "relative_intensity": null, "raman_active": false, "kinetic_energy": "Sr 100%"}, {"frequency_cm-1": 143, "symmetry": "T1u", "relative_intensity": 0, "raman_active": false, "kinetic_energy": "Sr 57%, Ge 37%"}, {"frequency_cm-1": 174, "symmetry": "T1u", "relative_intensity": 22, "raman_active": false, "kinetic_energy": "Sr 80%, O 19%"}, {"frequency_cm-1": 208, "symmetry": "T1u", "relative_intensity": 66, "raman_active": false, "kinetic_energy": "Sr 64%, O 30%"}, {"frequency_cm-1": 249, "symmetry": "Eg", "relative_intensity": null, "raman_active": true, "kinetic_energy": "O 100%", "motion": "stretches Ge–O antisymmetrically"}, {"frequency_cm-1": 257, "symmetry": "A2u", "relative_intensity": null, "raman_active": false, "kinetic_energy": "Sr 100%"}, {"frequency_cm-1": 292, "symmetry": "T1g", "relative_intensity": null, "raman_active": false, "kinetic_energy": "O 100%", "motion": "turns GeO₆ groups"}, {"frequency_cm-1": 294, "symmetry": "T1u", "relative_intensity": 100, "raman_active": false, "kinetic_energy": "O 45%, Ge 38%, Sr 17%", "motion": "stretches Ge–O antisymmetrically"}, {"frequency_cm-1": 301, "symmetry": "T1u", "relative_intensity": 21, "raman_active": false, "kinetic_energy": "O 89%"}, {"frequency_cm-1": 315, "symmetry": "T2u", "relative_intensity": null, "raman_active": false, "kinetic_energy": "O 96%", "motion": "bends GeO₆ groups"}, {"frequency_cm-1": 356, "symmetry": "T2g", "relative_intensity": null, "raman_active": true, "kinetic_energy": "O 100%"}, {"frequency_cm-1": 423, "symmetry": "T1u", "relative_intensity": 9, "raman_active": false, "kinetic_energy": "O 93%", "motion": "bends GeO₆ groups"}, {"frequency_cm-1": 483, "symmetry": "T2g", "relative_intensity": null, "raman_active": true, "kinetic_energy": "O 100%", "motion": "bends GeO₆ groups"}, {"frequency_cm-1": 494, "symmetry": "A1g", "relative_intensity": null, "raman_active": true, "kinetic_energy": "O 100%", "motion": "stretches Ge–O symmetrically"}]}, "ground_state": {"method": "r²SCAN", "program": "dft", "energy_above_hull_meV_per_atom": 143, "magnetic_order": "none"}, "notes_on_the_results": {"notes": ["The Born charges, as means over directions and each element's atoms, are 2.41 for Sr, 3.82 for Ge and −2.29 for O. A line's dipole needn't follow from the mean Born charges, since their principal values run from 1.63 to 3.08 for Sr. A flat surface's strongest phonon polariton, at which the permittivity is −1, lies at 478 cm⁻¹."]}, "run_times": {"this_property": ["r²SCAN DFPT Γ-point phonons, permittivity and Born charges with their ground state (15 atoms, 4×4×4 k-mesh, further k-points of its own for the field's response): 32 s on 16 vCPUs (AMD EPYC)."]}}